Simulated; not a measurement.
{"material": "R-3m CaCN₂(11-20) on P6₃/mmc WS₂(0001)", "family": "junctions of semiconductors and insulators", "design": {"substrate": "WS2", "film": "CaCN2", "fit": 1}, "method": "One abrupt interface between two stoichiometric slabs in vacuum, at 0 K, with the film strained to the substrate. Indices are on the axes of each space group's standard setting. Each crystal was relaxed beforehand in r²SCAN+rVV10 in VASP. The learned potential PET-MAD ranked its faces and endings, and with D3 chose the arrangement, and but for magnetic metals and some other magnets set the film's thinning and inner displacements and each slab's far face, which DFT holds as they are. r²SCAN+rVV10 in our DFT code (PAW, 480 eV, dipole correction) relaxed up to 6 Å on each side of the interface, and the same atoms of each slab alone, for up to three pairs of endings. The values are those of the pair with the highest work of separation less the cost of its two cuts, which is the potential's less what the bare slabs gain in DFT. Band edges are those of the unstrained bulk crystals in HSE06, plus any spin–orbit shift from r²SCAN in VASP, lined up by the atoms' potentials in each slab's middle, and followed to the interface along any field there.", "check_against_measurements": {"summary": "The valence offsets were compared with published measurements on 103 pairs, whatever face was measured, and the conduction offsets on 40, many of them derived from measured gaps. They were 0.91 and 0.93 eV off (root mean square). Half of the valence offsets were within 0.38 eV, but 19 missed by over 1 eV, and the worst by 3.9 eV. Sorted afterwards, those with a face that is said to be made neutral by a partly filled plane, or with a warning of a field, did no better than predicting no change, and those with a gap of over 6 eV were about 1.2 eV off. The work and the dipole are unchecked. About a fifth of the library was added after this comparison: most of its magnets, ordered alloys and semimetals, every crystal of over 24 atoms, and those with Pr, Nd or a noble gas.", "properties": {"valence offset": {"bar": "missed, with a mean error in a change of 0.92 eV, against a bar of 0.35 and 1.76 for predicting no change", "least_change_taken_as_resolved": "0.95 eV"}, "conduction offset": {"bar": "missed, with a mean error in a change of 0.70 eV, against a bar of 0.35 and 1.42 for predicting no change", "least_change_taken_as_resolved": "0.95 eV"}}}, "known_limit": "Our DFT code often warns that a k-mesh, which is shifted off Γ, lacks the crystal's symmetry. For 107 bulk crystals with that warning, the HSE06 gaps were within 0.1 eV of VASP's. Its effect on the slabs is untested.", "warnings": ["Nothing tests how far the two crystals would react in time, or whether this interface could be grown. Other faces, endings or oxygen contents can give very different values."], "substrate": {"formula": "WS2", "space_group": "P6_3/mmc", "lattice_lengths_A": [3.167, 3.167, 12.419], "face": "(0001)", "cells_in_the_ending": 1, "outer_planes_before_relaxing": "S, W at 1.6 Å", "on_the_relaxed_bare_face": "each element's outermost atom lies at a depth of 0.0 Å for S and 1.6 Å for W", "hse06_gap_eV": 1.5, "r2scan_rvv10_gap_without_spin_orbit_coupling_eV": 1.11, "spin_orbit_coupling_included": true, "bare_ionisation_energy_eV": 5.46, "bare_electron_affinity_eV": 3.95}, "film": {"formula": "CaCN2", "space_group": "R-3m", "lattice_lengths_A": [3.667, 3.667, 14.834], "face": "(11-20)", "cells_in_the_ending": 1, "outer_planes_before_relaxing": "CaCN₂, CaCN₂ at 1.8 Å", "on_the_relaxed_bare_face": "each element's outermost atom lies at a depth of 0.0 Å for C, 0.0 Å for N and 0.1 Å for Ca", "note": "The lattice lengths are the unstrained crystal's, and the bare levels the strained film's.", "hse06_gap_eV": 4.85, "r2scan_rvv10_gap_without_spin_orbit_coupling_eV": 3.92, "spin_orbit_coupling_included": false, "bare_ionisation_energy_eV": 5.2, "bare_electron_affinity_eV": 0.35}, "fit": "3 cells of CaCN₂(11-20) on 11 of WS₂(0001), with [1-10-1] along [1-100], in 95.6 Å² and 252 atoms; the film is strained by +2.8% and −1.4% in the plane and −1.3% along its normal", "values": {"valence_offset_eV": 0.16, "conduction_offset_eV": 3.51, "work_of_separation_J_per_m2": 0.36, "shortest_distance_across_A": 2.95, "interface_dipole_eV": -0.09, "alignment": "staggered (type II), with the lower conduction edge in WS₂ and the higher valence edge in CaCN₂"}, "standard_errors": {}, "definitions": {"valence_offset_eV": "The film's valence edge less the substrate's.", "conduction_offset_eV": "The film's conduction edge less the substrate's.", "work_of_separation_J_per_m2": "The energy to part the interface into two relaxed slabs, with the film still strained.", "shortest_distance_across_A": "The shortest distance between an atom of the substrate and one of the film.", "interface_dipole_eV": "How far joining raises the film's levels against the substrate's, from where a common vacuum level puts them."}, "search": ["the learned potential PET-MAD, with D3's dispersion, relaxed 32 placings, and has a work of separation of 0.48 J/m² for this one", "WS₂ ends, before relaxing and in one cell of its face, in S, W at 1.6 Å", "CaCN₂ ends, before relaxing and in one cell of its face, in CaCN₂, CaCN₂ at 1.8 Å"], "other_endings": [], "bonding": "shortest distance across 2.95 Å (C–S, the film's atom first); contacts within 1.17 times their covalent radii and 0.7 Å of both atoms' shortest: Ca–S 4.2 per nm² at 3.13–3.28 Å", "structure": {"cell_A": [[0.0, 5.486, 0.0], [-17.421, -2.743, 0.0], [0.0, 0.0, 53.76]], "symbols": "S W S S W S S W S S W S S W S S W S S W S S W S S W S S W S S W S S W S S W S S W S S W S S W S S W S S W S S W S S W S S W S S W S S W S S W S S W S S W S S W S S W S S W S S W S S W S S W S S W S S W S S W S S W S S W S S W S S W S S W S S W S S W S S W S S W S Ca C N N Ca C N N Ca C N N Ca C N N Ca C N N Ca C N N Ca C N N Ca C N N Ca C N N Ca C N N Ca C N N Ca C N N Ca C N N Ca C N N Ca C N N Ca C N N Ca C N N Ca C N N Ca C N N Ca C N N Ca C N N Ca C N N Ca C N N Ca C N N Ca C N N Ca C N N Ca C N N Ca C N N Ca C N N Ca C N N", "substrate_atoms": 132, "positions_from_the_learned_potential_A": [[-14.25, 0.91, 6.52], [-15.84, 1.83, 8.08], [-14.25, 0.91, 9.64], [-15.84, 1.83, 12.69], [-14.25, 0.91, 14.25], [-15.84, 1.83, 15.82], [-14.25, 0.91, 18.9], [-15.84, 1.83, 20.46], [-14.25, 0.91, 22.03], [-15.83, 1.83, 25.07], [-14.25, 0.92, 26.64], [-15.85, 1.84, 28.2], [-11.08, 0.91, 6.52], [-12.67, 1.83, 8.08], [-11.09, 0.91, 9.64], [-12.67, 1.83, 12.69], [-11.09, 0.91, 14.25], [-12.67, 1.83, 15.82], [-11.09, 0.91, 18.9], [-12.67, 1.83, 20.46], [-11.09, 0.91, 22.03], [-12.66, 1.84, 25.09], [-11.09, 0.93, 26.66], [-12.68, 1.84, 28.22], [-12.67, -1.83, 6.52], [-14.25, -0.92, 8.08], [-12.67, -1.83, 9.64], [-14.25, -0.91, 12.69], [-12.67, -1.83, 14.25], [-14.25, -0.91, 15.82], [-12.67, -1.83, 18.9], [-14.25, -0.91, 20.46], [-12.67, -1.83, 22.03], [-14.25, -0.9, 25.07], [-12.68, -1.82, 26.65], [-14.27, -0.9, 28.19], [-7.92, 0.91, 6.52], [-9.5, 1.83, 8.08], [-7.92, 0.91, 9.64], [-9.5, 1.83, 12.69], [-7.92, 0.91, 14.25], [-9.5, 1.83, 15.82], [-7.92, 0.91, 18.9], [-9.5, 1.83, 20.46], [-7.92, 0.91, 22.03], [-9.5, 1.83, 25.1], [-7.92, 0.91, 26.66], [-9.51, 1.84, 28.22], [-9.5, 3.66, 6.52], [-11.09, -0.92, 8.08], [-9.5, 3.66, 9.64], [-11.09, -0.91, 12.69], [-9.5, 3.66, 14.25], [-11.09, -0.91, 15.82], [-9.5, 3.66, 18.9], [-11.09, -0.91, 20.46], [-9.5, 3.66, 22.03], [-11.08, -0.9, 25.1], [-9.5, 3.67, 26.66], [-11.09, -0.91, 28.22], [-4.75, 0.91, 6.52], [-6.34, 1.83, 8.08], [-4.75, 0.91, 9.64], [-6.33, 1.83, 12.69], [-4.75, 0.91, 14.25], [-6.33, 1.83, 15.82], [-4.75, 0.91, 18.9], [-6.33, 1.83, 20.46], [-4.75, 0.91, 22.03], [-6.34, 1.82, 25.08], [-4.75, 0.91, 26.63], [-6.32, 1.82, 28.21], [-6.33, 3.66, 6.52], [-7.92, -0.92, 8.08], [-6.33, 3.66, 9.64], [-7.92, -0.91, 12.69], [-6.33, 3.66, 14.25], [-7.92, -0.91, 15.82], [-6.33, 3.66, 18.9], [-7.92, -0.91, 20.46], [-6.33, 3.66, 22.03], [-7.92, -0.91, 25.09], [-6.34, 3.65, 26.65], [-7.91, -0.92, 28.22], [-1.58, 0.91, 6.52], [-3.17, 1.83, 8.08], [-1.58, 0.91, 9.64], [-3.17, 1.83, 12.69], [-1.58, 0.91, 14.25], [-3.17, 1.83, 15.82], [-1.58, 0.91, 18.9], [-3.17, 1.83, 20.46], [-1.58, 0.91, 22.03], [-3.17, 1.82, 25.06], [-1.59, 0.9, 26.63], [-3.17, 1.82, 28.2], [-3.17, 3.66, 6.52], [-4.75, 4.57, 8.08], [-3.17, 3.66, 9.64], [-4.75, 4.57, 12.69], [-3.17, 3.66, 14.25], [-4.75, 4.57, 15.82], [-3.17, 3.66, 18.9], [-4.75, 4.57, 20.46], [-3.17, 3.66, 22.03], [-4.76, 4.56, 25.08], [-3.17, 3.64, 26.63], [-4.75, 4.57, 28.2], [-15.84, -1.83, 6.52], [-0.0, 1.83, 8.08], [-15.84, -1.83, 9.64], [-0.0, 1.83, 12.69], [-15.84, -1.83, 14.25], [-0.0, 1.83, 15.82], [-15.84, -1.83, 18.9], [-0.0, 1.83, 20.46], [-15.84, -1.83, 22.03], [-0.0, 1.83, 25.07], [-15.84, -1.82, 26.63], [-0.01, 1.83, 28.2], [-17.42, 0.91, 6.52], [-1.58, 4.57, 8.08], [-17.42, 0.91, 9.64], [-1.58, 4.57, 12.69], [-0.0, 3.66, 14.25], [-1.58, 4.57, 15.82], [-0.0, 3.66, 18.9], [-1.58, 4.57, 20.46], [-0.0, 3.66, 22.03], [-1.59, 4.57, 25.06], [-0.0, 3.66, 26.63], [-1.59, 4.56, 28.17], [-2.12, 1.76, 47.09], [-5.02, 0.38, 47.24], [-4.4, 1.45, 47.23], [-17.25, -0.68, 47.23], [-5.03, 3.12, 45.56], [-2.13, 4.5, 45.41], [-1.67, 0.15, 45.43], [-2.58, 3.36, 45.41], [-2.13, 1.75, 43.59], [-5.04, 0.37, 43.65], [-4.59, 1.52, 43.65], [-17.1, -0.77, 43.64], [-5.04, 3.12, 41.81], [-2.13, 4.49, 41.81], [-1.64, 0.12, 41.81], [-2.64, 3.36, 41.81], [-2.14, 1.74, 40.0], [-5.04, 0.37, 40.0], [-4.54, 1.5, 40.0], [-17.15, -0.75, 40.0], [-5.04, 3.12, 38.19], [-2.13, 4.49, 38.19], [-1.64, 0.12, 38.19], [-2.64, 3.36, 38.19], [-2.14, 1.74, 36.38], [-5.04, 0.37, 36.38], [-4.54, 1.5, 36.38], [-17.15, -0.75, 36.38], [-5.03, 3.12, 34.55], [-2.13, 4.5, 34.57], [-1.68, 0.15, 34.57], [-2.59, 3.35, 34.58], [-2.12, 1.77, 32.68], [-5.03, 0.38, 32.72], [-4.59, 1.52, 32.71], [-17.08, -0.75, 32.74], [-5.03, 3.13, 30.97], [-2.12, 4.53, 31.09], [-1.51, 0.1, 31.09], [-2.72, 3.46, 31.08], [-13.73, 1.76, 47.09], [-16.63, 0.38, 47.24], [-16.02, 1.45, 47.23], [-11.44, 2.06, 47.23], [-16.64, -2.36, 45.56], [-13.74, -0.99, 45.41], [-13.29, 0.15, 45.43], [-14.2, -2.12, 45.41], [-13.74, 1.75, 43.59], [-16.65, 0.37, 43.65], [-16.2, 1.52, 43.65], [-11.29, 1.97, 43.64], [-16.65, -2.37, 41.81], [-13.75, -1.0, 41.81], [-13.25, 0.12, 41.81], [-14.25, -2.12, 41.81], [-13.75, 1.74, 40.0], [-16.65, 0.37, 40.0], [-16.15, 1.5, 40.0], [-11.35, 1.99, 40.0], [-16.65, -2.37, 38.19], [-13.75, -1.0, 38.19], [-13.25, 0.12, 38.19], [-14.25, -2.12, 38.19], [-13.75, 1.74, 36.38], [-16.65, 0.37, 36.38], [-16.15, 1.5, 36.38], [-11.35, 1.99, 36.38], [-16.65, -2.37, 34.55], [-13.74, -1.01, 34.57], [-13.29, 0.14, 34.57], [-14.2, -2.15, 34.58], [-13.73, 1.73, 32.68], [-16.64, 0.39, 32.73], [-16.2, 1.53, 32.71], [-11.27, 1.99, 32.74], [-16.62, -2.34, 30.99], [-13.7, -1.02, 31.08], [-13.1, 0.05, 31.07], [-14.3, -2.08, 31.09], [-7.92, -0.98, 47.09], [-10.83, 3.13, 47.24], [-10.21, -1.3, 47.23], [-5.64, -0.68, 47.23], [-10.84, 0.38, 45.56], [-7.93, 1.75, 45.41], [-7.48, 2.89, 45.43], [-8.39, 0.62, 45.41], [-7.94, -1.0, 43.59], [-10.84, 3.12, 43.65], [-10.4, -1.22, 43.65], [-5.48, -0.77, 43.64], [-10.85, 0.37, 41.81], [-7.94, 1.74, 41.81], [-7.44, 2.87, 41.81], [-8.44, 0.62, 41.81], [-7.94, -1.0, 40.0], [-10.84, 3.11, 40.0], [-10.35, -1.25, 40.0], [-5.54, -0.75, 40.0], [-10.85, 0.37, 38.19], [-7.94, 1.74, 38.19], [-7.44, 2.87, 38.19], [-8.44, 0.62, 38.19], [-7.94, -1.0, 36.38], [-10.84, 3.11, 36.38], [-10.35, -1.25, 36.38], [-5.54, -0.75, 36.38], [-10.84, 0.38, 34.56], [-7.94, 1.75, 34.57], [-7.49, 2.89, 34.57], [-8.39, 0.6, 34.58], [-7.93, -0.99, 32.68], [-10.83, 3.14, 32.73], [-10.39, -1.2, 32.71], [-5.47, -0.77, 32.73], [-10.81, 0.42, 30.99], [-7.92, 1.76, 31.06], [-7.35, 2.84, 31.06], [-8.49, 0.68, 31.08]], "relaxed_positions_A": [[-14.25, 0.91, 6.52], [-15.84, 1.83, 8.08], [-14.25, 0.91, 9.64], [-15.84, 1.83, 12.69], [-14.25, 0.91, 14.25], [-15.84, 1.83, 15.82], [-14.25, 0.91, 18.9], [-15.84, 1.83, 20.46], [-14.25, 0.91, 22.03], [-15.83, 1.82, 25.1], [-14.25, 0.92, 26.67], [-15.85, 1.82, 28.23], [-11.08, 0.91, 6.52], [-12.67, 1.83, 8.08], [-11.09, 0.91, 9.64], [-12.67, 1.83, 12.69], [-11.09, 0.91, 14.25], [-12.67, 1.83, 15.82], [-11.09, 0.91, 18.9], [-12.67, 1.83, 20.46], [-11.09, 0.91, 22.03], [-12.66, 1.83, 25.11], [-11.09, 0.92, 26.68], [-12.68, 1.83, 28.25], [-12.67, -1.83, 6.52], [-14.25, -0.92, 8.08], [-12.67, -1.83, 9.64], [-14.25, -0.91, 12.69], [-12.67, -1.83, 14.25], [-14.25, -0.91, 15.82], [-12.67, -1.83, 18.9], [-14.25, -0.91, 20.46], [-12.67, -1.83, 22.03], [-14.25, -0.91, 25.1], [-12.68, -1.83, 26.68], [-14.27, -0.91, 28.22], [-7.92, 0.91, 6.52], [-9.5, 1.83, 8.08], [-7.92, 0.91, 9.64], [-9.5, 1.83, 12.69], [-7.92, 0.91, 14.25], [-9.5, 1.83, 15.82], [-7.92, 0.91, 18.9], [-9.5, 1.83, 20.46], [-7.92, 0.91, 22.03], [-9.5, 1.83, 25.12], [-7.92, 0.9, 26.69], [-9.5, 1.83, 28.25], [-9.5, 3.66, 6.52], [-11.09, -0.92, 8.08], [-9.5, 3.66, 9.64], [-11.09, -0.91, 12.69], [-9.5, 3.66, 14.25], [-11.09, -0.91, 15.82], [-9.5, 3.66, 18.9], [-11.09, -0.91, 20.46], [-9.5, 3.66, 22.03], [-11.08, -0.91, 25.12], [-9.49, 3.66, 26.68], [-11.09, -0.92, 28.24], [-4.75, 0.91, 6.52], [-6.34, 1.83, 8.08], [-4.75, 0.91, 9.64], [-6.33, 1.83, 12.69], [-4.75, 0.91, 14.25], [-6.33, 1.83, 15.82], [-4.75, 0.91, 18.9], [-6.33, 1.83, 20.46], [-4.75, 0.91, 22.03], [-6.34, 1.82, 25.11], [-4.75, 0.9, 26.66], [-6.32, 1.81, 28.23], [-6.33, 3.66, 6.52], [-7.92, -0.92, 8.08], [-6.33, 3.66, 9.64], [-7.92, -0.91, 12.69], [-6.33, 3.66, 14.25], [-7.92, -0.91, 15.82], [-6.33, 3.66, 18.9], [-7.92, -0.91, 20.46], [-6.33, 3.66, 22.03], [-7.92, -0.92, 25.11], [-6.35, 3.65, 26.67], [-7.91, -0.92, 28.25], [-1.58, 0.91, 6.52], [-3.17, 1.83, 8.08], [-1.58, 0.91, 9.64], [-3.17, 1.83, 12.69], [-1.58, 0.91, 14.25], [-3.17, 1.83, 15.82], [-1.58, 0.91, 18.9], [-3.17, 1.83, 20.46], [-1.58, 0.91, 22.03], [-3.17, 1.81, 25.09], [-1.59, 0.9, 26.65], [-3.16, 1.81, 28.22], [-3.17, 3.66, 6.52], [-4.75, 4.57, 8.08], [-3.17, 3.66, 9.64], [-4.75, 4.57, 12.69], [-3.17, 3.66, 14.25], [-4.75, 4.57, 15.82], [-3.17, 3.66, 18.9], [-4.75, 4.57, 20.46], [-3.17, 3.66, 22.03], [-4.76, 4.55, 25.1], [-3.16, 3.63, 26.65], [-4.74, 4.55, 28.23], [-15.84, -1.83, 6.52], [-0.0, 1.83, 8.08], [-15.84, -1.83, 9.64], [0.0, 1.83, 12.69], [-15.84, -1.83, 14.25], [0.0, 1.83, 15.82], [-15.84, -1.83, 18.9], [0.0, 1.83, 20.46], [-15.84, -1.83, 22.03], [-0.0, 1.82, 25.09], [-15.84, -1.83, 26.66], [-0.01, 1.82, 28.22], [-17.42, 0.91, 6.52], [-1.58, 4.57, 8.08], [-17.42, 0.91, 9.64], [-1.58, 4.57, 12.69], [0.0, 3.66, 14.25], [-1.58, 4.57, 15.82], [0.0, 3.66, 18.9], [-1.58, 4.57, 20.46], [0.0, 3.66, 22.03], [-1.59, 4.56, 25.08], [-0.01, 3.65, 26.65], [-1.59, 4.55, 28.2], [-2.11, 1.78, 47.09], [-5.01, 0.4, 47.24], [-4.39, 1.46, 47.23], [-17.24, -0.67, 47.22], [-5.02, 3.14, 45.55], [-2.12, 4.51, 45.41], [-1.66, 0.16, 45.43], [-2.57, 3.37, 45.41], [-2.12, 1.76, 43.58], [-5.03, 0.39, 43.65], [-4.58, 1.53, 43.65], [-17.09, -0.76, 43.64], [-5.03, 3.13, 41.8], [-2.12, 4.5, 41.8], [-1.63, 0.14, 41.81], [-2.63, 3.38, 41.8], [-2.13, 1.76, 40.0], [-5.03, 0.38, 39.99], [-4.53, 1.51, 40.0], [-17.14, -0.74, 39.99], [-5.03, 3.13, 38.19], [-2.12, 4.5, 38.18], [-1.63, 0.14, 38.19], [-2.63, 3.38, 38.18], [-2.13, 1.76, 36.38], [-5.03, 0.38, 36.38], [-4.53, 1.51, 36.38], [-17.14, -0.74, 36.38], [-5.03, 3.13, 34.59], [-2.13, 4.51, 34.58], [-1.68, 0.17, 34.57], [-2.58, 3.37, 34.58], [-2.12, 1.79, 32.71], [-5.03, 0.39, 32.76], [-4.59, 1.53, 32.74], [-17.08, -0.75, 32.77], [-5.04, 3.14, 31.06], [-2.13, 4.55, 31.12], [-1.51, 0.12, 31.11], [-2.74, 3.49, 31.1], [-13.72, 1.78, 47.09], [-16.62, 0.4, 47.24], [-16.01, 1.46, 47.23], [-11.43, 2.08, 47.22], [-16.63, -2.35, 45.55], [-13.73, -0.98, 45.41], [-13.28, 0.16, 45.43], [-14.19, -2.11, 45.41], [-13.73, 1.76, 43.58], [-16.64, 0.39, 43.65], [-16.19, 1.53, 43.65], [-11.28, 1.99, 43.64], [-16.64, -2.36, 41.8], [-13.74, -0.99, 41.8], [-13.24, 0.14, 41.81], [-14.24, -2.11, 41.8], [-13.74, 1.76, 40.0], [-16.64, 0.38, 39.99], [-16.14, 1.51, 40.0], [-11.34, 2.01, 39.99], [-16.64, -2.36, 38.19], [-13.74, -0.99, 38.18], [-13.24, 0.14, 38.19], [-14.24, -2.11, 38.18], [-13.74, 1.76, 36.38], [-16.64, 0.38, 36.38], [-16.14, 1.51, 36.38], [-11.34, 2.01, 36.38], [-16.64, -2.36, 34.59], [-13.74, -0.99, 34.57], [-13.29, 0.15, 34.58], [-14.19, -2.14, 34.57], [-13.73, 1.74, 32.71], [-16.63, 0.39, 32.76], [-16.19, 1.54, 32.76], [-11.27, 2.0, 32.76], [-16.63, -2.34, 31.07], [-13.7, -1.01, 31.11], [-13.1, 0.06, 31.08], [-14.32, -2.08, 31.09], [-7.91, -0.97, 47.09], [-10.82, 3.14, 47.24], [-10.2, -1.28, 47.23], [-5.62, -0.67, 47.22], [-10.83, 0.39, 45.55], [-7.92, 1.77, 45.41], [-7.47, 2.9, 45.43], [-8.38, 0.63, 45.41], [-7.93, -0.98, 43.58], [-10.83, 3.13, 43.65], [-10.39, -1.21, 43.65], [-5.47, -0.76, 43.64], [-10.84, 0.39, 41.8], [-7.93, 1.76, 41.8], [-7.43, 2.88, 41.81], [-8.43, 0.63, 41.8], [-7.93, -0.99, 40.0], [-10.83, 3.13, 39.99], [-10.34, -1.23, 40.0], [-5.53, -0.74, 39.99], [-10.84, 0.39, 38.19], [-7.93, 1.76, 38.18], [-7.43, 2.88, 38.19], [-8.43, 0.63, 38.18], [-7.93, -0.99, 36.38], [-10.83, 3.13, 36.38], [-10.34, -1.23, 36.38], [-5.53, -0.74, 36.38], [-10.84, 0.39, 34.59], [-7.93, 1.76, 34.58], [-7.48, 2.9, 34.57], [-8.38, 0.62, 34.58], [-7.93, -0.98, 32.72], [-10.83, 3.14, 32.76], [-10.39, -1.2, 32.75], [-5.47, -0.75, 32.76], [-10.81, 0.41, 31.06], [-7.93, 1.78, 31.09], [-7.36, 2.87, 31.06], [-8.49, 0.69, 31.09]], "largest_force_eV_per_A": 0.058}, "run_times": ["structure search with the learned potential PET-MAD and D3 (252 atoms): 962 s on 16 vCPUs (AMD EPYC).", "r²SCAN+rVV10 potentials and edges of a bulk crystal in our DFT code, 2 runs (4 to 6 atoms): 5 to 7 s each on 16 vCPUs (AMD EPYC).", "HSE06 band edges of a bulk crystal in our DFT code, 2 runs (4 to 6 atoms): 8 to 10 s each on 16 vCPUs (AMD EPYC, Intel Xeon).", "r²SCAN+rVV10 relaxation of a slab in our DFT code, 3 runs (120 to 252 atoms): 86 to 1,846 s each on 16 vCPUs (AMD EPYC, Intel Xeon).", "r²SCAN+rVV10 single point of a slab in our DFT code, 3 runs (120 to 252 atoms): 64 to 359 s each on 16 vCPUs (AMD EPYC, Intel Xeon)."]}